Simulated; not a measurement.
{"subject": "Diffusion of H along the coincidence interface of Mo(110) with Ti-terminated TiN(111)", "series": ["Solutes and the host's own atoms diffusing along the coincidence interface of Mo(110) with Ti-terminated TiN(111), in which the moving element changes", "Diffusion of H along interfaces of Mo (bcc), in which the liner or cap changes"], "method": "Plane-wave PAW r²SCAN, at a cutoff of 510 eV, with no spin–orbit coupling, zero-point energy, tunnelling or entropy. The periodic cell has 175 sites and one defect, 7.7 Å from its images. Its size is fixed, as are the atoms at its second interface, 13.5 Å away through the Mo and 9.6 Å on the other side. The perfect crystal's cell has 128 sites, and meshes that are about as dense. A learned potential proposed the defect's forms and the hops between them, some of several atoms at once, from 4.5 Å into the Mo, where heights are negative, to 1.0 Å beyond the interface. The guest wasn't tried on the sites of the TiN or inside that, where it may lie lower. An optimiser of ours then relaxed on r²SCAN's forces the forms that might be lowest, and the forms and saddles of the lowest routes, aiming at 0.03 eV/Å, on 4 k-points and with a Gaussian smearing of 0.25 eV. Those runs had no spin. Hops in which atoms pass from site to site in a ring round the cell were left out. Each relaxed hop was traced from end to end, in steps that move no atom by more than about 0.7 Å, so a short one may have no points but its ends and its top. No frequencies were calculated. Each energy is a single point on 24 k-points, with a search for lower electronic states, extrapolated from a smearing of 0.15 eV. There the program solves a few k-points and interpolates to the rest, and the search's trials take a coarser mesh. The other methods are such single points on r²SCAN's deciding structures, on 24 k-points, scaled to their own volume of Mo: PBEsol (480 eV, lengths × 0.9932) and RPBE (480 eV, lengths × 1.008). Lengths, charges and moments are r²SCAN's. A route is a chain of hops that carries H on without end, at least partly along the named direction, and its migration barrier is its highest point over that defect's lowest form. Each activation energy counts from the lowest state in its own cell, so where the interface binds the mover it can have a higher one than the crystal and still carry more. An activation energy adds the cost of forming that defect from the lowest state of H in the same cell, with the host's atoms taken from or given to the perfect crystal. H was made to travel only as an interstitial.", "known_errors": "In random cases without a gap, a second search, twice as hard and on another potential, changed the easiest direction's value by 0.03 eV on average (2% of the mean value), and by over 0.1 eV in 4 of 32, and the other direction's by 0.02 eV on average (1% of the mean value), and by over 0.1 eV in 3 of 32. In tests, mostly of metals' grain boundaries, a new search in a cell of about twice the area changed the easiest direction's value by 0.15 eV on average (8% of the mean value), and by over 0.1 eV in 7 of 12, and the other direction's by 0.13 eV on average (6% of the mean value), and by over 0.1 eV in 3 of 11. One ordered boundary or interface at 0 K isn't a real one, which is more disordered and has many routes.", "lab_check": "This sort missed its lab check, of activation energies along wires' interfaces. Differences between liners or caps were off by 0.39 eV, or 128% of their measured size. Real liners and caps are often amorphous, and ours are crystals.", "clean_interface": {"method": "r²SCAN", "surface_cells_of_wire_and_partner": [14, 13], "angle_between_their_shortest_lattice_vectors_deg": 0.8, "wire_strain_percent": 0, "partner_principal_strains_percent": [0.2, -2.7], "wire_thickness_A": 13.5, "partner_thickness_A": 9.7, "wire_atoms_in_a_full_layer": 14, "wire_atoms_added_at_the_interface": 0, "wires_outer_layers": [{"atoms": 14, "spacing_from_the_partners_first_layer_A": 2.35}], "pairs_across_the_interface": {"Mo-N": {"shortest_A": 3.59}, "Mo-Ti": {"shortest_A": 2.71, "within_3.77_A": {"pairs_per_nm2": 51.9, "mean_A": 3.07}}}, "work_of_separation_J_m2": 5.09, "work_of_parting_one_layer_within_the_wire_J_m2": 6.05, "found_by": "learned potentials' searches over translations and the number of the wire's atoms, with the lowest forms relaxed in r²SCAN. The orientation and termination were chosen, and the interface was kept sharp."}, "in_the_perfect_crystal": [{"defect": "H on a site", "searched": {"PET-MAD": {"starts": 5, "forms": 1}, "r²SCAN": {"forms": 1}}, "forms": [{"form": "A", "H": {"neighbours_A": {"Mo": [1.88, 2.21, 2.23, 2.26, 2.28]}, "next_atom_beyond_those_A": 3.34, "Voronoi_volume_A3": 13.6, "from_the_nearest_Mo_site_A": 1.26, "Bader_charge_e": -0.41}, "over_the_lowest_form_eV": {"r²SCAN": 0.0}}], "lowest_form_over_the_lowest_state_of_H_here_eV": {"r²SCAN": 2.03, "PBEsol": 1.92, "RPBE": 1.8}}, {"defect": "H as an interstitial", "searched": {"PET-MAD": {"starts": 18, "forms": 1, "paths": 12}, "r²SCAN": {"forms": 1, "paths": 2, "further_tops_looked_at": 1}}, "forms": [{"form": "A", "H": {"neighbours_A": {"Mo": [1.83, 1.83, 1.83, 1.83]}, "next_atom_beyond_those_A": 2.85, "Voronoi_volume_A3": 8.8, "Bader_charge_e": -0.56}, "over_the_lowest_form_eV": {"r²SCAN": 0.0}}], "lowest_form_over_the_lowest_state_of_H_here_eV": {"r²SCAN": 0.0, "PBEsol": 0.0, "RPBE": 0.0}, "main_hops": [{"hop": 1, "between_forms": ["A", "A"], "atoms_that_move_A": [["H", 1.11]], "H_at_the_top": {"neighbours_A": {"Mo": [1.77, 1.77, 1.82]}, "next_atom_beyond_those_A": 2.28, "Voronoi_volume_A3": 8.8, "Bader_charge_e": -0.54}, "top_over_its_two_ends_eV": {"r²SCAN": [0.17, 0.17]}, "top_over_the_lowest_form_eV": {"r²SCAN": 0.17}}], "lowest_route_in_any_direction": {"hops_in_a_repeat": 3, "repeat_A": 2.74, "highest_hop": 1, "migration_barrier_eV": {"r²SCAN": 0.17, "PBEsol": 0.16, "RPBE": 0.16}}}], "at_the_interface": [{"defect": "H on a site", "searched": {"PET-MAD": {"starts": 44, "forms": 31}, "r²SCAN": {"forms": 6}}, "forms": [{"form": "A", "H": {"height_A": -0.55, "neighbours_A": {"Ti": [1.9], "Mo": [1.93, 1.94]}, "next_atom_beyond_those_A": 2.8, "Voronoi_volume_A3": 14.2, "from_the_nearest_Mo_site_A": 1.33, "Bader_charge_e": -0.54}, "over_the_lowest_form_eV": {"r²SCAN": 0.0}}, {"form": "B", "H": {"height_A": 0.09, "neighbours_A": {"Ti": [1.94, 1.96, 2.19], "Mo": [2.01]}, "next_atom_beyond_those_A": 2.77, "Voronoi_volume_A3": 13.4, "from_the_nearest_Mo_site_A": 1.63, "Bader_charge_e": -0.66}, "over_the_lowest_form_eV": {"r²SCAN": 0.09}}], "lowest_form_over_the_lowest_state_of_H_here_eV": {"r²SCAN": 2.61, "PBEsol": 2.59, "RPBE": 2.34}}, {"defect": "H as an interstitial", "searched": {"PET-MAD": {"starts": 224, "forms": 109, "paths": 710}, "r²SCAN": {"forms": 19, "paths": 14, "further_tops_looked_at": 12}}, "forms": [{"form": "A", "H": {"height_A": 0.16, "neighbours_A": {"Ti": [1.98, 1.99, 2.07], "Mo": [1.99, 2.0]}, "next_atom_beyond_those_A": 2.65, "Voronoi_volume_A3": 9.2, "Bader_charge_e": -0.65}, "over_the_lowest_form_eV": {"r²SCAN": 0.0}}, {"form": "B", "H": {"height_A": 0.18, "neighbours_A": {"Mo": [1.93, 2.08], "Ti": [1.98, 2.0, 2.03]}, "next_atom_beyond_those_A": 2.63, "Voronoi_volume_A3": 9.2, "Bader_charge_e": -0.66}, "over_the_lowest_form_eV": {"r²SCAN": 0.03}}, {"form": "C", "H": {"height_A": 0.16, "neighbours_A": {"Mo": [1.93, 2.05], "Ti": [1.95, 1.96, 2.15]}, "next_atom_beyond_those_A": 2.7, "Voronoi_volume_A3": 9.3, "Bader_charge_e": -0.66}, "over_the_lowest_form_eV": {"r²SCAN": 0.03}}, {"form": "D", "H": {"height_A": 0.23, "neighbours_A": {"Mo": [1.88, 2.23], "Ti": [1.94, 1.96, 2.02]}, "next_atom_beyond_those_A": 2.63, "Voronoi_volume_A3": 9.1, "Bader_charge_e": -0.67}, "over_the_lowest_form_eV": {"r²SCAN": 0.09}}, {"form": "E", "H": {"height_A": -0.13, "neighbours_A": {"Mo": [1.93, 2.03, 2.03], "Ti": [2.02, 2.12, 2.46], "N": [2.52]}, "next_atom_beyond_those_A": 3.09, "Voronoi_volume_A3": 9.0, "Bader_charge_e": -0.58}, "over_the_lowest_form_eV": {"r²SCAN": 0.11}}, {"form": "F", "H": {"height_A": -0.12, "neighbours_A": {"Mo": [1.91, 2.01, 2.07], "Ti": [2.03, 2.08, 2.46], "N": [2.51]}, "next_atom_beyond_those_A": 3.15, "Voronoi_volume_A3": 8.9, "Bader_charge_e": -0.59}, "over_the_lowest_form_eV": {"r²SCAN": 0.13}}, {"form": "G", "H": {"height_A": 0.51, "neighbours_A": {"Mo": [1.79], "Ti": [1.85, 1.86, 1.87]}, "next_atom_beyond_those_A": 2.46, "Voronoi_volume_A3": 9.2, "Bader_charge_e": -0.68}, "over_the_lowest_form_eV": {"r²SCAN": 0.14}}, {"form": "H", "H": {"height_A": 0.51, "neighbours_A": {"Mo": [1.79], "Ti": [1.85, 1.85, 1.86]}, "next_atom_beyond_those_A": 2.47, "Voronoi_volume_A3": 9.1, "Bader_charge_e": -0.68}, "over_the_lowest_form_eV": {"r²SCAN": 0.16}}, {"form": "I", "H": {"height_A": 0.04, "neighbours_A": {"Mo": [1.84, 1.92], "Ti": [1.86, 1.9]}, "next_atom_beyond_those_A": 2.54, "Voronoi_volume_A3": 9.0, "Bader_charge_e": -0.69}, "over_the_lowest_form_eV": {"r²SCAN": 0.31}}], "lowest_form_over_the_lowest_state_of_H_here_eV": {"r²SCAN": 0.0, "PBEsol": 0.0, "RPBE": 0.0}, "main_hops": [{"hop": 1, "between_forms": ["F", "H"], "atoms_that_move_A": [["H", 1.93]], "H_at_the_top": {"height_A": 0.25, "neighbours_A": {"Mo": [1.74], "Ti": [1.78, 1.83]}, "next_atom_beyond_those_A": 2.33, "Voronoi_volume_A3": 9.2, "Bader_charge_e": -0.68}, "top_over_its_two_ends_eV": {"r²SCAN": [0.43, 0.41]}, "top_over_the_lowest_form_eV": {"r²SCAN": 0.57}}, {"hop": 2, "between_forms": ["E", "G"], "atoms_that_move_A": [["H", 1.99]], "H_at_the_top": {"height_A": 0.29, "neighbours_A": {"Mo": [1.72], "Ti": [1.78, 1.81]}, "next_atom_beyond_those_A": 2.26, "Voronoi_volume_A3": 9.3, "Bader_charge_e": -0.67}, "top_over_its_two_ends_eV": {"r²SCAN": [0.51, 0.48]}, "top_over_the_lowest_form_eV": {"r²SCAN": 0.62}}, {"hop": 3, "between_forms": ["D", "I"], "atoms_that_move_A": [["H", 2.32]], "H_at_the_top": {"height_A": 0.26, "neighbours_A": {"Mo": [1.74], "Ti": [1.81, 1.86]}, "next_atom_beyond_those_A": 2.19, "Voronoi_volume_A3": 8.9, "Bader_charge_e": -0.66}, "top_over_its_two_ends_eV": {"r²SCAN": [0.54, 0.32]}, "top_over_the_lowest_form_eV": {"r²SCAN": 0.63}}, {"hop": 4, "between_forms": ["E", "H"], "atoms_that_move_A": [["H", 1.99]], "H_at_the_top": {"height_A": 0.3, "neighbours_A": {"Mo": [1.71], "Ti": [1.76, 1.77]}, "next_atom_beyond_those_A": 2.28, "Voronoi_volume_A3": 9.4, "Bader_charge_e": -0.67}, "top_over_its_two_ends_eV": {"r²SCAN": [0.52, 0.48]}, "top_over_the_lowest_form_eV": {"r²SCAN": 0.64}}], "lowest_route_along_[-111]": {"hops_in_a_repeat": 14, "repeat_A": {"[-111]": 5.46, "[1-12]": 15.44}, "highest_hop": 4, "migration_barrier_eV": {"r²SCAN": 0.64, "PBEsol": 0.66, "RPBE": 0.59}}, "lowest_route_along_[1-12]": {"hops_in_a_repeat": 14, "repeat_A": {"[-111]": 5.46, "[1-12]": 15.44}, "highest_hop": 4, "migration_barrier_eV": {"r²SCAN": 0.64, "PBEsol": 0.66, "RPBE": 0.59}}}], "result": {"in the perfect crystal": {"carried_in_r²SCAN_by": "H as an interstitial", "activation_energy_eV": {"r²SCAN": 0.17, "PBEsol": 0.16, "RPBE": 0.16}}, "along [-111]": {"carried_in_r²SCAN_by": "H as an interstitial", "activation_energy_eV": {"r²SCAN": 0.64, "PBEsol": 0.66, "RPBE": 0.59}}, "along [1-12]": {"carried_in_r²SCAN_by": "H as an interstitial", "activation_energy_eV": {"r²SCAN": 0.64, "PBEsol": 0.66, "RPBE": 0.59}}, "segregation_energy_eV_negative_if_bound": {"r²SCAN": -1.05, "PBEsol": -1.05, "RPBE": -0.96}, "easiest_top_over_the_lowest_state_in_the_perfect_crystal_eV": {"r²SCAN": -0.41, "PBEsol": -0.38, "RPBE": -0.37}, "easiest_direction_less_the_perfect_crystal_eV": {"r²SCAN": 0.47, "PBEsol": 0.5, "RPBE": 0.44}, "agreement": "The methods agree on the sign. In r²SCAN, PBEsol and RPBE the activation energy is higher along the interface. They span 0.06 eV, or 12% of the largest.", "with_the_segregation_energy_counted": {"about": "That difference plus the segregation energy is the change in the activation energy of the flux of H, while it's dilute and in equilibrium with the perfect crystal. A strongly bound one soon fills its sites, and then gains less.", "easiest_direction_less_the_perfect_crystal_eV": {"r²SCAN": -0.58, "PBEsol": -0.55, "RPBE": -0.53}, "agreement": "The methods agree on the sign. In r²SCAN, PBEsol and RPBE that flux has a lower activation energy along the interface. They span 0.05 eV, or 9% of the largest."}, "log10_rates": {"about": "The common logarithm of (kT/h) exp(−E/kT), per second, with that activation energy as E. The prefactor is assumed, and entropies and correlation are left out, so it may be off by a few powers of ten.", "at_100_C": {"easiest direction": {"r²SCAN": 4.2, "PBEsol": 4.0, "RPBE": 4.9, "spread": 0.9}, "perfect crystal": {"r²SCAN": 10.6, "PBEsol": 10.7, "RPBE": 10.7, "spread": 0.1}}, "at_400_C": {"easiest direction": {"r²SCAN": 8.4, "PBEsol": 8.2, "RPBE": 8.7, "spread": 0.5}, "perfect crystal": {"r²SCAN": 11.9, "PBEsol": 11.9, "RPBE": 11.9, "spread": 0.0}}}}, "structures": {"of": "H as an interstitial, at the interface, relaxed in r²SCAN", "cell_A": [[7.2762, 2.5725, 0.0], [-1.819, 12.8626, 0.0], [1.4082, 1.3979, 23.1221]], "interface_at_z_A": 11.56, "symbols": "Mo Mo Mo Mo Mo Mo Mo Mo Mo Mo Mo Mo Mo Mo N N N N N N N N N N N N N Ti Ti Ti Ti Ti Ti Ti Ti Ti Ti Ti Ti Ti Mo Mo Mo Mo Mo Mo Mo Mo Mo Mo Mo Mo Mo Mo Mo Mo Mo Mo Mo Mo Mo Mo Mo Mo Mo Mo Mo Mo Mo Mo Mo Mo Mo Mo Mo Mo Mo Mo Mo Mo Mo Mo Mo Mo Mo Mo Mo Mo Mo Mo Mo Mo Mo Mo Mo Mo Mo Mo Mo Mo Mo Mo Mo Mo Mo Mo Mo Mo Mo Mo Ti Ti Ti Ti Ti Ti Ti Ti Ti Ti Ti Ti Ti N N N N N N N N N N N N N Ti Ti Ti Ti Ti Ti Ti Ti Ti Ti Ti Ti Ti N N N N N N N N N N N N N Ti Ti Ti Ti Ti Ti Ti Ti Ti Ti Ti Ti Ti H", "lowest_form_A": [[-0.44, 14.19, 22.39], [3.23, 3.9, 22.43], [2.43, 6.52, 22.39], [1.53, 9.12, 22.4], [0.56, 11.66, 22.37], [5.93, 3.9, 22.41], [5.13, 6.5, 22.4], [4.26, 9.12, 22.4], [3.32, 11.68, 22.38], [2.31, 14.2, 22.38], [7.82, 6.48, 22.42], [6.98, 9.1, 22.39], [6.07, 11.69, 22.39], [5.07, 14.22, 22.37], [0.02, 13.75, 18.85], [1.5, 11.16, 18.86], [6.19, 3.46, 18.85], [5.85, 13.73, 18.86], [7.36, 11.15, 18.87], [1.68, 6.02, 18.86], [2.94, 13.74, 18.85], [4.42, 11.15, 18.86], [5.99, 8.58, 18.86], [7.6, 6.03, 18.85], [3.03, 8.58, 18.87], [4.64, 6.02, 18.85], [3.26, 3.46, 18.85], [1.85, 2.61, 20.04], [1.47, 12.88, 20.05], [6.18, 5.19, 20.03], [5.85, 15.46, 20.05], [-0.0, 10.3, 20.05], [1.55, 7.74, 20.03], [4.77, 2.6, 20.05], [4.37, 12.88, 20.05], [5.86, 10.31, 20.04], [7.5, 7.76, 20.02], [2.92, 10.3, 20.05], [4.52, 7.74, 20.02], [3.21, 5.19, 20.02], [4.6, 14.11, 1.47], [0.95, 1.24, 1.49], [0.06, 3.82, 1.52], [6.44, 8.97, 1.49], [5.52, 11.55, 1.47], [1.86, 14.11, 1.48], [2.78, 3.82, 1.52], [1.9, 6.4, 1.51], [0.98, 8.98, 1.47], [0.05, 11.54, 1.47], [5.5, 3.82, 1.5], [4.62, 6.4, 1.52], [3.71, 8.97, 1.48], [2.78, 11.55, 1.46], [3.7, 12.83, 3.7], [5.51, 15.4, 3.71], [6.43, 5.11, 3.73], [5.52, 7.69, 3.72], [4.61, 10.26, 3.7], [0.96, 12.83, 3.7], [1.88, 2.54, 3.72], [0.97, 5.11, 3.72], [0.06, 7.69, 3.71], [-0.85, 10.26, 3.7], [4.61, 2.54, 3.72], [3.7, 5.11, 3.73], [2.79, 7.69, 3.71], [1.88, 10.26, 3.7], [2.79, 11.55, 5.93], [4.61, 14.12, 5.94], [5.52, 3.83, 5.96], [4.61, 6.4, 5.95], [3.7, 8.97, 5.94], [0.06, 11.55, 5.94], [0.97, 1.26, 5.96], [0.06, 3.83, 5.96], [6.43, 8.97, 5.94], [5.52, 11.55, 5.93], [1.89, 14.12, 5.95], [2.79, 3.83, 5.96], [1.88, 6.4, 5.95], [0.97, 8.97, 5.93], [1.89, 10.26, 8.13], [3.72, 12.84, 8.15], [4.62, 2.55, 8.19], [3.69, 5.11, 8.19], [2.77, 7.69, 8.16], [-0.84, 10.26, 8.14], [5.53, 15.41, 8.18], [6.43, 5.11, 8.19], [5.5, 7.68, 8.17], [4.61, 10.26, 8.13], [0.99, 12.85, 8.16], [1.88, 2.54, 8.19], [0.96, 5.11, 8.18], [0.05, 7.69, 8.15], [0.93, 8.95, 10.38], [2.86, 11.58, 10.33], [1.96, 14.15, 10.39], [2.77, 3.82, 10.41], [1.82, 6.36, 10.38], [5.52, 11.56, 10.37], [4.69, 14.16, 10.38], [5.54, 3.83, 10.41], [4.54, 6.36, 10.39], [3.65, 8.95, 10.39], [0.1, 11.59, 10.34], [1.02, 1.28, 10.41], [7.29, 6.38, 10.4], [6.36, 8.94, 10.38], [4.36, 12.87, 12.75], [6.01, 10.3, 12.76], [1.42, 12.87, 12.74], [3.02, 10.29, 12.78], [4.68, 7.75, 12.74], [6.19, 5.18, 12.73], [0.03, 10.29, 12.77], [1.71, 7.74, 12.76], [3.28, 5.18, 12.73], [4.7, 2.59, 12.73], [0.35, 5.18, 12.73], [1.81, 2.6, 12.73], [5.78, 15.45, 12.73], [2.95, 12.02, 13.94], [4.54, 9.47, 13.92], [0.01, 12.02, 13.94], [1.58, 9.46, 13.94], [3.18, 6.9, 13.91], [4.7, 4.32, 13.92], [5.88, 12.02, 13.94], [0.23, 6.9, 13.91], [1.78, 4.33, 13.92], [3.26, 1.74, 13.93], [6.12, 6.9, 13.91], [7.62, 4.31, 13.93], [4.36, 14.59, 13.93], [2.91, 13.74, 15.13], [4.46, 11.17, 15.14], [-0.02, 13.74, 15.13], [1.52, 11.17, 15.14], [3.09, 8.61, 15.14], [4.64, 6.04, 15.13], [5.84, 13.74, 15.13], [0.14, 8.6, 15.14], [1.7, 6.04, 15.13], [3.22, 3.46, 15.13], [6.04, 8.61, 15.14], [7.57, 6.04, 15.13], [6.15, 3.46, 15.13], [1.48, 12.88, 16.4], [3.01, 10.31, 16.4], [5.83, 15.46, 16.39], [0.07, 10.31, 16.4], [1.63, 7.74, 16.39], [3.2, 5.17, 16.38], [4.41, 12.88, 16.4], [5.96, 10.31, 16.4], [7.53, 7.74, 16.38], [1.79, 2.6, 16.39], [4.58, 7.74, 16.39], [6.14, 5.17, 16.38], [4.72, 2.6, 16.39], [1.47, 14.6, 17.66], [2.97, 12.02, 17.65], [7.63, 4.31, 17.65], [0.05, 12.02, 17.66], [1.56, 9.44, 17.65], [3.12, 6.87, 17.64], [4.4, 14.6, 17.66], [5.9, 12.01, 17.65], [7.45, 9.44, 17.64], [1.75, 4.31, 17.65], [4.5, 9.44, 17.65], [6.07, 6.88, 17.64], [4.69, 4.31, 17.65], [1.48, 11.17, 11.72]], "top_of_the_easiest_route_A": [[-0.44, 14.19, 22.39], [3.23, 3.9, 22.43], [2.43, 6.52, 22.39], [1.53, 9.12, 22.4], [0.56, 11.66, 22.37], [5.93, 3.9, 22.41], [5.13, 6.5, 22.4], [4.26, 9.12, 22.4], [3.32, 11.68, 22.38], [2.31, 14.2, 22.38], [7.82, 6.48, 22.42], [6.98, 9.1, 22.39], [6.07, 11.69, 22.39], [5.07, 14.22, 22.37], [0.02, 13.75, 18.85], [1.5, 11.16, 18.86], [6.19, 3.46, 18.85], [5.85, 13.73, 18.86], [7.36, 11.15, 18.87], [1.68, 6.02, 18.86], [2.94, 13.74, 18.85], [4.42, 11.15, 18.86], [5.99, 8.58, 18.86], [7.6, 6.03, 18.85], [3.03, 8.58, 18.87], [4.64, 6.02, 18.85], [3.26, 3.46, 18.85], [1.85, 2.61, 20.04], [1.47, 12.88, 20.05], [6.18, 5.19, 20.03], [5.85, 15.46, 20.05], [-0.0, 10.3, 20.05], [1.55, 7.74, 20.03], [4.77, 2.6, 20.05], [4.37, 12.88, 20.05], [5.86, 10.31, 20.04], [7.5, 7.76, 20.02], [2.92, 10.3, 20.05], [4.52, 7.74, 20.02], [3.21, 5.19, 20.02], [4.61, 14.11, 1.47], [0.96, 1.24, 1.49], [0.07, 3.82, 1.52], [6.46, 8.97, 1.49], [5.53, 11.55, 1.46], [1.88, 14.11, 1.48], [2.79, 3.82, 1.51], [1.9, 6.4, 1.5], [0.99, 8.98, 1.47], [0.06, 11.54, 1.46], [5.51, 3.82, 1.5], [4.62, 6.4, 1.52], [3.72, 8.97, 1.48], [2.79, 11.55, 1.46], [3.71, 12.83, 3.7], [5.53, 15.4, 3.71], [6.45, 5.11, 3.72], [5.53, 7.69, 3.71], [4.63, 10.26, 3.7], [0.98, 12.83, 3.7], [1.9, 2.53, 3.72], [0.99, 5.11, 3.72], [0.08, 7.68, 3.7], [-0.83, 10.26, 3.69], [4.62, 2.53, 3.71], [3.72, 5.11, 3.72], [2.8, 7.69, 3.71], [1.9, 10.26, 3.7], [2.82, 11.54, 5.93], [4.64, 14.12, 5.94], [5.55, 3.82, 5.95], [4.64, 6.4, 5.94], [3.73, 8.97, 5.93], [0.09, 11.54, 5.93], [1.0, 1.25, 5.95], [0.09, 3.82, 5.95], [6.46, 8.97, 5.94], [5.54, 11.54, 5.93], [1.92, 14.11, 5.94], [2.81, 3.82, 5.95], [1.91, 6.4, 5.94], [1.0, 8.97, 5.93], [1.92, 10.26, 8.14], [3.75, 12.84, 8.16], [4.66, 2.54, 8.18], [3.73, 5.09, 8.16], [2.81, 7.68, 8.15], [-0.8, 10.26, 8.15], [5.57, 15.4, 8.17], [6.48, 5.1, 8.17], [5.55, 7.69, 8.14], [4.64, 10.26, 8.13], [1.02, 12.84, 8.17], [1.92, 2.53, 8.18], [1.0, 5.11, 8.18], [0.09, 7.69, 8.14], [0.98, 8.97, 10.38], [2.87, 11.58, 10.36], [2.0, 14.14, 10.4], [2.81, 3.82, 10.4], [1.85, 6.36, 10.36], [5.56, 11.56, 10.36], [4.74, 14.15, 10.38], [5.58, 3.81, 10.4], [4.65, 6.34, 10.29], [3.69, 8.98, 10.37], [0.18, 11.58, 10.36], [1.06, 1.27, 10.4], [7.35, 6.37, 10.38], [6.41, 8.94, 10.39], [4.35, 12.87, 12.74], [5.98, 10.31, 12.76], [1.42, 12.88, 12.73], [3.0, 10.3, 12.76], [4.66, 7.8, 12.78], [6.19, 5.17, 12.73], [0.02, 10.3, 12.75], [1.67, 7.75, 12.77], [3.23, 5.14, 12.78], [4.7, 2.6, 12.73], [0.33, 5.18, 12.74], [1.81, 2.59, 12.72], [5.78, 15.45, 12.72], [2.94, 12.02, 13.93], [4.52, 9.49, 13.94], [0.0, 12.02, 13.93], [1.56, 9.47, 13.93], [3.16, 6.91, 13.93], [4.69, 4.33, 13.92], [5.88, 12.03, 13.93], [0.21, 6.9, 13.92], [1.75, 4.32, 13.93], [3.25, 1.74, 13.93], [6.11, 6.9, 13.91], [7.61, 4.32, 13.92], [4.35, 14.6, 13.93], [2.9, 13.74, 15.13], [4.45, 11.18, 15.14], [-0.03, 13.74, 15.12], [1.5, 11.17, 15.13], [3.07, 8.61, 15.15], [4.63, 6.05, 15.14], [5.84, 13.74, 15.13], [0.12, 8.61, 15.14], [1.69, 6.05, 15.15], [3.22, 3.46, 15.14], [6.03, 8.62, 15.14], [7.56, 6.04, 15.13], [6.14, 3.46, 15.13], [1.47, 12.89, 16.39], [3.0, 10.32, 16.4], [5.82, 15.46, 16.39], [0.06, 10.31, 16.4], [1.62, 7.74, 16.4], [3.19, 5.17, 16.39], [4.4, 12.89, 16.4], [5.95, 10.32, 16.4], [7.52, 7.74, 16.39], [1.79, 2.6, 16.39], [4.57, 7.74, 16.39], [6.13, 5.17, 16.38], [4.72, 2.6, 16.39], [1.47, 14.6, 17.66], [2.97, 12.02, 17.65], [7.63, 4.31, 17.65], [0.05, 12.02, 17.65], [1.56, 9.44, 17.65], [3.12, 6.87, 17.65], [4.4, 14.6, 17.65], [5.9, 12.01, 17.65], [7.44, 9.44, 17.64], [1.74, 4.31, 17.65], [4.5, 9.44, 17.65], [6.07, 6.88, 17.65], [4.69, 4.31, 17.65], [4.0, 6.44, 11.86]]}, "run_times": ["search for forms and paths on the learned potential PET-MAD, 17 runs (128 to 176 atoms): 3 to 2,082 s each on 8 vCPUs (AMD EPYC, Intel Xeon).", "search for forms and paths on the learned potential PET-MAD (176 atoms): 5,103 s on 16 vCPUs (Intel Xeon).", "r²SCAN relaxations of forms, paths and saddles in the DFT code, 43 runs (175 to 176 atoms): 152 to 4,342 s each on 16 vCPUs (AMD EPYC, Intel Xeon).", "r²SCAN single point, with a search for lower electronic states, in the DFT code, 15 runs (175 to 176 atoms): 48 to 82 s each on one H100.", "PBEsol stresses of the perfect crystal, for its lattice, in the DFT code (1 atoms): 5 s on 16 vCPUs (AMD EPYC).", "PBEsol single point, with a search for lower electronic states, in the DFT code, 5 runs (175 to 176 atoms): 27 to 33 s each on one H100.", "RPBE stresses of the perfect crystal, for its lattice, in the DFT code (1 atoms): 4 s on 16 vCPUs (AMD EPYC).", "RPBE single point, with a search for lower electronic states, in the DFT code, 5 runs (175 to 176 atoms): 28 to 39 s each on one H100.", "r²SCAN single point, with a search for lower electronic states, in the DFT code, 3 runs (129 to 175 atoms): 32 to 56 s each on one H200.", "PBEsol single point, with a search for lower electronic states, in the DFT code, 4 runs (128 to 175 atoms): 27 to 31 s each on one H200.", "RPBE single point, with a search for lower electronic states, in the DFT code, 4 runs (128 to 175 atoms): 20 to 27 s each on one H200.", "r²SCAN relaxations of forms, paths and saddles in the DFT code, 5 runs (128 to 129 atoms): 92 to 559 s each on 8 vCPUs (AMD EPYC).", "r²SCAN single point, with a search for lower electronic states, in the DFT code, 2 runs (128 atoms): 387 to 476 s each on 16 vCPUs (AMD EPYC).", "PBEsol single point, with a search for lower electronic states, in the DFT code (128 atoms): 217 s on 16 vCPUs (AMD EPYC).", "RPBE single point, with a search for lower electronic states, in the DFT code (128 atoms): 160 s on 16 vCPUs (AMD EPYC)."]}